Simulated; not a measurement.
{"formula": "Ta5Ga4", "space_group": "P6_3/mcm", "property": "plasma frequency and Fermi velocity", "method": {"name": "r²SCAN", "program": "The DFT code and BoltzTraP2 26.3.1", "known_error": "In our tests on 28 metals, its plasma frequencies missed the measured ones by 13% in the median and were mostly too high, most of all in the magnets Fe and FeSn, at 1.7 and 2.6 times the measured."}, "notes": ["BoltzTraP2 interpolated the bands from 1008 irreducible k-points. The sums over the Fermi surface are at 300 K, without spin–orbit coupling. The plasma frequency is Drude's, unscreened. All electrons are taken to have one mean free path λ, which isn't calculated. Correlations that make electrons heavier are left out."], "structure": {"cell": {"a": 7.916, "c": 5.412}, "sites": [["Ta", "4d", "1/3", "2/3", 0], ["Ta", "6g", 0.2797, 0, 0.25], ["Ga", "2b", 0, 0, 0], ["Ga", "6g", 0.614, 0, 0.25]], "relaxed_in": "r²SCAN", "starting_structure": "a guess, made by putting other elements into another crystal's structure, and relaxing or resizing it with learned potentials"}, "values": {"plasma_frequency_eV": 2.85, "rms_fermi_velocity_1e5_m_per_s": 4.21, "resistivity_times_mean_free_path_1e-16_ohm_m2": 27.0, "lowest_plasma_frequency_eV": 2.63, "highest_plasma_frequency_eV": 3.25, "resistivity_times_mean_free_path_along_best_axis_1e-16_ohm_m2": 23.3, "resistivity_times_mean_free_path_along_worst_axis_1e-16_ohm_m2": 29.4}, "ground_state": {"method": "r²SCAN", "program": "dft", "energy_above_hull_meV_per_atom": 34, "magnetic_order": "none"}, "notes_on_the_results": {"notes": ["The plasma frequency is 2.63 eV in the ab plane and 3.25 along c, with a root mean square of 2.85. On their own k-mesh, these sums have 0.29 states per eV and atom at the Fermi level.", "The resistivity times λ is 29.4 × 10⁻¹⁶ Ω m² in the ab plane and 23.3 along c, with a harmonic mean of 27.0."]}, "run_times": {"this_property": ["r²SCAN single point with band energies, 9 runs (18 atoms, 200 k-points): from 10 s (bands at 35 k-points) to 61 s (bands at 1,008 k-points) on 16 vCPUs (AMD EPYC), summing to 4.9 min.", "BoltzTraP2, band interpolation and Boltzmann transport, 5 runs (18 atoms): from 3 s (6 bands, 35 irreducible k-points) to 10 s (8 bands, 1,008 irreducible k-points) on 4 vCPUs (AMD EPYC), summing to 23 s.", "Together these used 79 vCPU-minutes."]}}